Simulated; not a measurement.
{"formula": "Sc8RhAu2", "space_group": "C2/m", "property": "magnetic ground state among collinear orders", "method": {"name": "r²SCAN", "program": "dft", "known_error": "On metals with no moment on V to Ni or in an f shell in our tests, it told rightly whether a magnet has a net moment or is an antiferromagnet in 4 of 7, gave moments to 7 of 18 that have no magnetic order, and made weak magnets' moments several times too large. Its competing phases and elements may have used any of our builds. Put on one zero, their energies agreed within 0.13 meV per atom in nine of ten, but about one magnetic run in fifty ended in another state."}, "notes": ["The moments are spins alone, and a site's is that within a sphere whose radius is about 0.4 of its atom's shortest bond.", "A label such as Sc1 counts that element's sites, in the structure's order.", "The values with spin–orbit coupling rest on a further run, with no atom moved and the spins started along c. All the others leave it out.", "The polarisation is averaged over about 0.1 eV."], "caution": "Some of these results are doubtful; see the notes after them.", "structure": {"cell": {"a": 15.999, "b": 4.806, "c": 6.404, "beta": 109.02}, "sites": [["Sc", "4i", 0.0939, 0, 0.4406], ["Sc", "4i", 0.1615, 0, 0.9602], ["Sc", "4i", 0.3036, 0, 0.707], ["Sc", "4i", 0.4745, 0, 0.2155], ["Rh", "2a", 0, 0, 0], ["Au", "4i", 0.3169, 0, 0.2975]], "relaxed_in": "r²SCAN", "starting_structure": "a guess, made by putting other elements into a known structure and scaling its cell"}, "values": {"magnetic_order": "ferromagnetic", "kind_of_order_is_decided_in_this_method": false, "net_moment_μB_per_formula_unit": 0.93, "magnetisation_T": 0.047, "site_moments_μB": {"Sc1": 0.18, "Sc2": -0.03, "Sc4": 0.09, "Rh": 0.04}, "spin_polarisation_at_fermi_level_percent": 64, "with_spin_orbit": {"sizes_of_spin_moments_μB": {"Sc": {"from": 0.01, "to": 0.18}}, "net_spin_moment_μB_per_formula_unit": 0.97}, "without_it_on_the_same_k_points": {"sizes_of_spin_moments_μB": {"Sc": {"from": 0.01, "to": 0.18}}, "net_spin_moment_μB_per_formula_unit": 0.95}, "list_of_orders": [{"order": "parallel spins", "energy_meV_per_magnetic_atom": 0}, {"order": "spins opposed in none of the Sc1–Sc1 pairs at 4.81 Å, all at 5.37 Å, none at 5.46 Å and none at 7.27 Å", "energy_meV_per_magnetic_atom": 0.6}, {"order": "spins opposed in none of the Sc1–Sc1 pairs at 4.81 Å, all at 5.37 Å, all at 5.46 Å and all at 7.27 Å", "energy_meV_per_magnetic_atom": 1.7}, {"order": "spins opposed in none of the Sc1–Sc1 pairs at 4.81 Å, none at 5.37 Å, all at 5.46 Å and all at 7.27 Å", "energy_meV_per_magnetic_atom": 1.7}]}, "ground_state": {"method": "r²SCAN", "program": "dft", "energy_above_hull_meV_per_atom": 13}, "notes_on_the_results": {"notes": ["By their coarse meshes of k-points, the list's energies can be several meV off.", "The magnetic order is undecided, since the lowest states are too close to rank with confidence. One of them has opposed spins and no net moment, and the values are for another. DFT often gives a metal weak moments that the real one lacks, so this one's may not be real.", "This is the lowest state found from 14 collinear starts. The list's distances and energies, per magnetic atom, are from rougher runs with fewer k-points, on the structure relaxed from parallel spins. With the full k-points, and relaxed only where that promised a gain, the best other state lies 0.8 meV per magnetic atom higher. The list leaves out further states, from +6.3 up. The atoms that count as magnetic here are half of the Sc."]}}